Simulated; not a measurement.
{"formula": "CeIrPtSi2", "space_group": "P4/nmm", "property": "plasma frequency and Fermi velocity", "method": {"name": "r²SCAN", "program": "The DFT code and BoltzTraP2 26.3.1", "known_error": "In our tests on 28 metals, its plasma frequencies missed the measured ones by 13% in the median and were mostly too high, most of all in the magnets Fe and FeSn, at 1.7 and 2.6 times the measured."}, "notes": ["BoltzTraP2 interpolated the bands from 3344 irreducible k-points. The sums over the Fermi surface are at 300 K, without spin–orbit coupling, averaged over magnetic domains. The plasma frequency is Drude's, unscreened. All electrons are taken to have one mean free path λ, which isn't calculated. Correlations that make electrons heavier are left out.", "These are the figures of the magnetic order that is given, and can change much with that order.", "Where Ce's 4f states lie at the Fermi level, their correlation can make the real velocity and plasma frequency far lower.", "The remaining notes are on the crystal's structure and ground state.", "r²SCAN leaves the 4f electron of trivalent Ce at the Fermi level, which can make an insulator a metal. A partly filled 4f shell has several states in r²SCAN, and a calculation can end in one that is up to 0.1 eV per atom above the lowest.", "r²SCAN can give a metal moments that are too large, or that the real one lacks, and can choose the wrong order."], "values": {"plasma_frequency_eV": 2.8, "rms_fermi_velocity_1e5_m_per_s": 3.55, "resistivity_times_mean_free_path_1e-16_ohm_m2": 24.9, "lowest_plasma_frequency_eV": 1.77, "highest_plasma_frequency_eV": 3.19, "resistivity_times_mean_free_path_along_best_axis_1e-16_ohm_m2": 19.6, "resistivity_times_mean_free_path_along_worst_axis_1e-16_ohm_m2": 55.1}, "structure": {"origin_choice": 2, "cell": {"a": 4.183, "c": 9.927}, "sites": [["Ce", "2c", 0.25, 0.25, 0.2537], ["Ir", "2a", 0.75, 0.25, 0], ["Pt", "2c", 0.25, 0.25, 0.6253], ["Si", "2b", 0.75, 0.25, 0.5], ["Si", "2c", 0.25, 0.25, 0.8733]], "relaxed_in": "r²SCAN", "starting_structure": "a guess, made by putting other elements into another crystal's structure, and relaxing or resizing it with learned potentials"}, "ground_state": {"method": "r²SCAN", "program": "dft", "energy_above_hull_meV_per_atom": 0, "magnetic_order": "antiferromagnetic"}, "notes_on_the_results": {"notes": ["The plasma frequency is 3.19 eV in the ab plane and 1.77 along c, with a root mean square of 2.80. On their own k-mesh, these sums have 0.41 states per eV and atom at the Fermi level.", "The resistivity times λ is 19.6 × 10⁻¹⁶ Ω m² in the ab plane and 55.1 along c, with a harmonic mean of 24.9."]}, "run_times": {"this_property": ["r²SCAN single point with band energies, 19 runs (20 atoms, 288 k-points, spin-polarised): from 28 s (bands at 65 k-points) to 5.8 min (bands at 418 k-points) on 16 vCPUs, summing to 38 min.", "BoltzTraP2, band interpolation and Boltzmann transport, 4 runs (20 atoms, 20 bands): from 3 s (169 irreducible k-points) to 10 s (1,150 irreducible k-points) on 4 vCPUs (AMD EPYC), summing to 22 s.", "BoltzTraP2, band interpolation and Boltzmann transport (20 atoms, 20 bands, 3,344 irreducible k-points): 25 s on 32 vCPUs (AMD EPYC).", "Together these used 10 vCPU-hours."]}}